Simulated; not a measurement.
{"film": "amorphous In–Ga–Zn oxide (In:Ga:Zn = 1:1:4)", "defect": "one added O", "series": "Added O atoms in amorphous In–Ga–Zn oxide (In:Ga:Zn = 1:1:4), from site to site", "method": "Plane-wave PAW DFT in our DFT code, at the one k-point (¼, ¼, ¼) and at the film's own fixed lattice. r²SCAN found the structures, with the middle of a smooth cutoff at 330 eV in the searches and then at 540 eV. HSE06, DD-PBE0 and HISS are single points at those structures, at 510 eV. DD-PBE0 has 1/ε∞ = 0.272 of exact exchange, by the film's calculated ε∞, and HISS is a double range-separated hybrid. An even number of electrons was relaxed without spin, and then tested for a lower magnetic state in r²SCAN, but in the hybrids only at a peroxide's saddles with a narrow gap. \"HSE06, relaxed\" is no single point, but has each structure converged again in HSE06. At each charge DFT relaxed starting structures about the site. Where a first round of those gave a form of the wanted sort, with an even number of electrons, a learned potential proposed more. The lowest form of that sort was taken, which needn't be the lowest in the cell. Where hops were searched, it then settled, step by step, into any lower minimum that it reaches with its charge kept, either over less than 0.2 eV or, if that minimum is no hop away, by a way no higher than its lowest hop. The film wasn't annealed about it. At −2 the added O is an oxide ion like the rest, and is taken to be the one that is left over when all O are matched to the perfect film's sites by the least movement. At 0 two O are bonded, as a peroxide. The first starts lay within about 3.5 Å of the chosen O, and were followed wherever they relaxed to. The charge −1, which has one hole within 4.2 Å of the added O, was searched from their forms. A single hole counts as trapped if two atoms have at least 0.45 of its spin in r²SCAN, by Hirshfeld's moments. r²SCAN tends to spread a hole, and to distort the film too little about it. It may find none where a hybrid would, and the hybrids' single points may bind one too weakly. That, or a missed form, would make the correlation energy U too low. So a hole was also relaxed in HSE06 directly, with the metals pushed back from one O near the defect, and the spin set there. It began from r²SCAN's lowest minimum, or from the form with no hole, and r²SCAN's starts may include its result. In \"HSE06, relaxed\", levels and comparisons between sites take the lower of the two forms, unless that hole went over 4.2 Å away. Where it's over 0.1 eV the lower, those comparisons leave out the other methods' values that involve this charge, as a film's means always do. They leave out those values in every method where HSE06's hole didn't stay at the defect, and r²SCAN's lies over 0.2 eV above one that spread or went elsewhere. A hop moves the defect by over 1.5 Å, or changes which anions are bonded to each other. It keeps its charge all the way, and in r²SCAN has a barrier back of at least 0.15 eV. Ways on which the charge leaves for a band weren't aimed at, and don't count. An oxide ion often moves by pushing on the next, so any O within 3 Å of it may make that move. But where the spare's own place moves no more than 1.5 Å, it's called a rearrangement, and isn't ranked among the ion's hops. A peroxide's paths were searched without spin, so a lower one on which its two holes part would be missed. A hop's barrier is r²SCAN's highest saddle over the start, with no zero-point energy or correction for images. Where it has several, those within 0.1 eV of that one were tested too, and some lower ones, as where its prefactor is large. So was every saddle at which a peroxide's bond is over 1.6 Å long, or shared with a third O, as the hybrids raise those. Its rate adds the waiting time over any of them that lengthens the wait by a quarter or more in some method. An untested one may still be the slowest. A rate is along that one way, and counts no time in any minimum but the start. A hop's end may fall further. A single hop may be undone, so these aren't the activation energies of diffusion. Climbing-image nudged elastic bands (NEBs) ran towards the likeliest neighbouring minima. A saddle was sought at each hump, and any that converged was relaxed down both sides, until saddles, or NEBs with no hump, joined the two ends, or a few rounds had run. The lowest hops found are given, with each sort of end in turn. Rates are from harmonic transition-state theory with quantum modes and no thermal expansion, times Skodje and Truhlar's tunnelling factor for a parabolic barrier. A prefactor is one saddle's rate divided by exp(−barrier/kT), so it includes the zero-point energy, which the barrier leaves out. Every method's rate has r²SCAN's prefactor, in which any other mode within 15 cm⁻¹ of zero counts as 15. The modes are the whole cell's, at the lower cutoff. Structures and charges are r²SCAN's. A way that was still unjoined after a few rounds of NEBs was dropped, unless those put it under every joined hop, in which case more were run. In, Ga and Zn count as bonded to O, F or N within 2.65, 2.35 and 2.5 Å, and to Cl within 0.35 more. Two anions are bonded within 2.1 Å, or 2.3 with Cl. A metal's count of O leaves out an added O₂. Its bond to O is broken or made if it passes that length by 0.15 Å on both sides.", "film's_making": "The film is modelled by 6 cubic, periodic and stoichiometric cells of 156 atoms, with no surface and no hydrogen of their own. A learned potential cooled each from a melt, at 10 K/ps from 1,900 to 700 K, at no pressure. 2 more of this film's cells were dropped for beginning to crystallise. r²SCAN relaxed the cells to zero pressure, though a cube keeps a shear stress of about 1 GPa, and aged them: it put a vacancy (neutral, and +2) or a proton at each O, or a hydride beside each metal atom, relaxed, undid that and relaxed again, and kept any form that was over 0.04 eV lower with no O–O or metal–metal bond. A wider search can still find lower ones. A sputtered or ALD film isn't made so, and its structure may differ.", "known_errors": "At 14 sites of seven such defects in two compositions, r²SCAN's search was repeated with about twice the starts and paths. Two, of F and Cl in an O's place, found lower starts and hadn't ended. Of the others' 14 lowest barriers, eight stayed within 0.05 eV, and six fell, by 3 to 23%, so a lower hop is often missed. Converged again in cells four times as large, in r²SCAN at the lower cutoff, 13 barriers moved by 0.06 eV (root mean square; 4% of their mean), and one of them by about 20%. Another, which moves 26 atoms, didn't converge there. At the same structures, 94 r²SCAN barriers, none of them O₂'s, differed in VASP by 0.05 eV (root mean square; 4% of their mean), and the oxide ion's by 9%. Against the RPA at the same structures, 131 barriers of F, Cl, N₂ and the oxide ion differed by 8% in r²SCAN, 4% in HSE06, 5% in DD-PBE0 and 14% in HISS (root mean squares, over their mean of 1.3 eV). But 31 of a peroxide were on average 5% under the RPA's in r²SCAN, and 28% over it in HSE06, 33% in DD-PBE0 and 55% in HISS. These defects' prefactors weren't tested, and nor was the harmonic approximation.", "lab_check": "We know of no measured barrier or rate that is surely this defect's, so these values are unchecked.", "cell": {"atoms": "In12 Ga12 Zn48 O84", "side_Å": 12.43, "film's_density_g/cm³": 5.7}, "site": "cell 2, site 110, an O that was chosen at random, apart from its cell's others", "charges": [{"charge": "−2", "start": {"it_is": "an oxide ion", "its_anions": [{"atom": "O", "its_metals_(and_how_many_O_each_has)": "Zn at 1.97 Å (4 O), Zn at 2.00 Å (4 O), Zn at 2.05 Å (5 O), Zn at 2.11 Å (5 O)", "Bader_charge_e": -1.28}]}, "search": "22 relaxations at neighbouring places, 24 NEBs and 18 saddles, some of which may be the same", "hops": [{"hop": "the spare oxide ion moves on", "the_spare's_place_moves,_whichever_O_takes_it,_by_Å": 3.66, "saddles_on_the_way": 2, "film's_change": {"furthest_move": "O by 1.54 Å", "move_over_0.5_Å": "10 O and 3 Zn", "bonds_broken": "1 In–O and 10 Zn–O", "bonds_made": "2 In–O, 1 Ga–O and 8 Zn–O"}, "saddle": {"its_unstable_mode_moves_most": "O", "moving_O's_metals": "Zn at 1.99 Å (5 O), In at 2.09 Å (5 O), Zn at 2.23 Å (5 O), Zn at 2.24 Å (5 O), Ga at 2.34 Å (6 O)", "atoms_within_3.5_Å_of_the_moving_O_xyz": "O 0.00 0.00 0.00; Zn 1.12 -1.64 -0.19; In -1.68 0.47 -1.15; Zn 1.18 1.70 -0.83; Zn 0.57 1.32 1.71; Ga -1.44 -0.96 1.59; O 0.24 -1.63 2.04; O -0.23 2.65 0.48; O -2.77 -0.01 0.70; O 2.36 1.46 0.81; O -1.51 -2.58 0.40; O 0.65 -2.12 -2.08; Zn -1.26 -2.56 -1.56; O 2.89 -1.42 0.54; O -1.12 0.41 3.06; O 2.05 0.91 -2.52; O -1.05 0.67 -3.19", "imaginary_wavenumber_cm⁻¹": 71}, "end": {"it_is": "an oxide ion", "its_anions": [{"atom": "O", "its_metals_(and_how_many_O_each_has)": "Zn at 1.97 Å (4 O), Zn at 2.00 Å (4 O), In at 2.12 Å (6 O), In at 2.30 Å (6 O)", "Bader_charge_e": -1.31}]}, "end_over_the_start_eV": {"r²SCAN": 0.3, "HSE06": 0.27, "DD-PBE0": 0.27, "HISS": 0.31, "HSE06, relaxed": 0.26}, "barrier_eV": {"r²SCAN": 0.5, "HSE06": 0.47, "DD-PBE0": 0.47, "HISS": 0.54, "HSE06, relaxed": 0.47}, "barrier's_range_across_methods": {"eV": 0.08, "percent_of_their_mean": 16}, "zero-point_change_eV": -0.03, "rates": {"100 °C": {"prefactor_THz": 6.4, "log10_of_the_rate_per_second": {"r²SCAN": 6.0, "HSE06": 6.5, "DD-PBE0": 6.4, "HISS": 5.5, "HSE06, relaxed": 6.5}, "range_in_decades": 1.0}, "250 °C": {"prefactor_THz": 5.7, "log10_of_the_rate_per_second": {"r²SCAN": 7.9, "HSE06": 8.2, "DD-PBE0": 8.2, "HISS": 7.5, "HSE06, relaxed": 8.3}, "range_in_decades": 0.7}, "400 °C": {"prefactor_THz": 5.4, "log10_of_the_rate_per_second": {"r²SCAN": 9.0, "HSE06": 9.2, "DD-PBE0": 9.2, "HISS": 8.7, "HSE06, relaxed": 9.2}, "range_in_decades": 0.6}}, "notes": ["Much of the cell rearranges on the way, so its barrier and prefactor may depend strongly on the cell's size."]}, {"hop": "the spare oxide ion moves on", "the_spare's_place_moves,_whichever_O_takes_it,_by_Å": 4.49, "saddles_on_the_way": 1, "film's_change": {"furthest_move": "O by 1.92 Å", "move_over_0.5_Å": "4 O and 1 Zn", "bonds_broken": "1 In–O and 4 Zn–O", "bonds_made": "1 In–O, 1 Ga–O and 4 Zn–O"}, "saddle": {"its_unstable_mode_moves_most": "O", "moving_O's_metals": "Zn at 1.93 Å (4 O), Zn at 1.94 Å (4 O), Zn at 2.11 Å (5 O)", "atoms_within_3.5_Å_of_the_moving_O_xyz": "O 0.00 0.00 0.00; Zn -0.22 -0.22 -1.91; Zn 1.75 0.01 0.83; Zn -1.98 0.70 -0.22; Zn 0.17 2.64 0.95; O -1.76 1.83 1.41; O -1.37 1.47 -2.10; O -2.69 -1.22 -0.23; Ga 0.06 -3.13 0.14; O 1.87 1.95 1.59; O 3.11 -0.74 -0.28; O 1.51 0.07 -2.83; O -0.79 -2.78 -1.44; O 1.04 -2.77 1.60; Zn 0.76 -1.38 3.00; Zn 2.56 -1.32 -1.94; Ga -1.66 0.82 2.95", "imaginary_wavenumber_cm⁻¹": 74}, "end": {"it_is": "an oxide ion", "its_anions": [{"atom": "O", "its_metals_(and_how_many_O_each_has)": "Ga at 1.91 Å (5 O), Zn at 2.00 Å (4 O), Zn at 2.03 Å (5 O), Zn at 2.13 Å (5 O)", "Bader_charge_e": -1.3}]}, "end_over_the_start_eV": {"r²SCAN": -0.18, "HSE06": -0.21, "DD-PBE0": -0.2, "HISS": -0.12, "HSE06, relaxed": -0.21}, "barrier_eV": {"r²SCAN": 0.64, "HSE06": 0.69, "DD-PBE0": 0.72, "HISS": 0.89, "HSE06, relaxed": 0.69}, "barrier's_range_across_methods": {"eV": 0.24, "percent_of_their_mean": 34}, "zero-point_change_eV": -0.06, "rates": {"100 °C": {"prefactor_THz": 50.0, "log10_of_the_rate_per_second": {"r²SCAN": 5.0, "HSE06": 4.4, "DD-PBE0": 4.0, "HISS": 1.7, "HSE06, relaxed": 4.4}, "range_in_decades": 3.3}, "250 °C": {"prefactor_THz": 40.0, "log10_of_the_rate_per_second": {"r²SCAN": 7.4, "HSE06": 7.0, "DD-PBE0": 6.7, "HISS": 5.0, "HSE06, relaxed": 6.9}, "range_in_decades": 2.4}, "400 °C": {"prefactor_THz": 37.0, "log10_of_the_rate_per_second": {"r²SCAN": 8.7, "HSE06": 8.4, "DD-PBE0": 8.2, "HISS": 6.9, "HSE06, relaxed": 8.4}, "range_in_decades": 1.8}}}], "barriers_of_the_other_hops_that_were_found,_in_r²SCAN_at_the_lower_cutoff_eV": [0.83, 2.37], "notes": ["r²SCAN's search also met a minimum 0.18 eV under the start, with the defect 4.5 Å away and 5 of the atoms moved by over 0.5 Å."]}, {"charge": "0", "start": {"it_is": "a peroxide ion", "bonds": ["O–O at 1.496 Å"], "its_anions": [{"atom": "O", "its_metals_(and_how_many_O_each_has)": "Zn at 2.00 Å (4 O), In at 2.20 Å (5 O)", "Bader_charge_e": -0.72}, {"atom": "O", "its_metals_(and_how_many_O_each_has)": "Zn at 1.97 Å (4 O), Zn at 1.99 Å (4 O)", "Bader_charge_e": -0.71}]}, "search": "36 relaxations at neighbouring places, 23 NEBs and 23 saddles, some of which may be the same", "hops": [{"hop": "the O–O bond passes to another pair of O", "saddles_on_the_way": 2, "film's_change": {"furthest_move": "O by 1.88 Å", "move_over_0.5_Å": "6 O, 2 Zn and 1 In", "bonds_broken": "2 In–O and 4 Zn–O", "bonds_made": "5 Zn–O"}, "saddle": {"its_unstable_mode_moves_most": "O", "bonds": ["O–O at 2.034 Å", "O–O at 1.939 Å"], "its_anions": [{"atom": "O", "its_metals_(and_how_many_O_each_has)": "Zn at 1.89 Å (4 O), In at 2.36 Å (6 O)", "Bader_charge_e": -0.68}, {"atom": "O", "its_metals_(and_how_many_O_each_has)": "Zn at 1.95 Å (4 O), Zn at 2.00 Å (4 O), Zn at 2.01 Å (4 O)", "Bader_charge_e": -1.06}, {"atom": "O", "its_metals_(and_how_many_O_each_has)": "Zn at 2.01 Å (4 O), Zn at 2.09 Å (4 O), In at 2.20 Å (6 O), Zn at 2.40 Å (5 O)", "Bader_charge_e": -1.03}], "moving_O's_metals": "Zn at 1.89 Å (4 O), In at 2.36 Å (6 O)", "atoms_within_3.5_Å_of_the_moving_O_xyz": "O 0.00 0.00 0.00; Zn -1.70 -0.56 0.63; O -0.81 1.31 -1.17; O 0.56 -1.38 1.39; In 1.38 1.42 -1.28; Zn -1.62 -0.22 -2.33; Zn 2.40 -0.72 1.38; O 2.74 0.88 0.35; O -2.24 1.20 1.53; Zn -1.70 2.54 0.15; O -2.34 -1.67 -1.25; O 2.27 -0.04 -2.52", "imaginary_wavenumber_cm⁻¹": 295}, "end": {"it_is": "a peroxide ion", "bonds": ["O–O at 1.493 Å"], "its_anions": [{"atom": "O", "its_metals_(and_how_many_O_each_has)": "Zn at 1.97 Å (4 O), Zn at 2.03 Å (4 O), Zn at 2.06 Å (4 O)", "Bader_charge_e": -0.76}, {"atom": "O", "its_metals_(and_how_many_O_each_has)": "Zn at 1.92 Å (5 O)", "Bader_charge_e": -0.67}]}, "end_over_the_start_eV": {"r²SCAN": 0.62, "HSE06": 0.67, "DD-PBE0": 0.69, "HISS": 0.79, "HSE06, relaxed": 0.67}, "barrier_eV": {"r²SCAN": 1.4, "HSE06": 1.91, "DD-PBE0": 2.0, "HISS": 2.39, "HSE06, relaxed": 1.88}, "barrier's_range_across_methods": {"eV": 0.98, "percent_of_their_mean": 51}, "zero-point_change_eV": -0.1, "rates": {"100 °C": {"prefactor_THz": 2900.0, "log10_of_the_rate_per_second": {"r²SCAN": -3.5, "HSE06": -10.3, "DD-PBE0": -11.5, "HISS": -16.8, "HSE06, relaxed": -9.9}, "range_in_decades": 13.3}, "250 °C": {"prefactor_THz": 1900.0, "log10_of_the_rate_per_second": {"r²SCAN": 1.8, "HSE06": -3.1, "DD-PBE0": -3.9, "HISS": -7.7, "HSE06, relaxed": -2.8}, "range_in_decades": 9.5}, "400 °C": {"prefactor_THz": 1600.0, "log10_of_the_rate_per_second": {"r²SCAN": 4.7, "HSE06": 0.9, "DD-PBE0": 0.3, "HISS": -2.7, "HSE06, relaxed": 1.2}, "range_in_decades": 7.4}}, "notes": ["Its prefactor is unusually large, as the modes are much softer at the saddle. The harmonic rate may be too high, or another of its saddles may limit it."]}], "barriers_of_the_other_hops_that_were_found,_in_r²SCAN_at_the_lower_cutoff_eV": [1.51, 1.51, 1.75, 1.78], "notes": ["r²SCAN's search found a way at about 0.89 eV on which its charge or spin doesn't stay in place, and which isn't counted.", "In r²SCAN, HSE06, DD-PBE0, HISS and relaxed HSE06, another charge's lowest form lies under the top of every hop that was found, so it may sooner change its charge in a film that has free electrons. Doing so in place may take more."]}], "note_on_the_runs": "A run of rough relaxations has up to four, with the time of all and the steps of the longest.", "run_times": ["rough r²SCAN relaxations of a search, in our DFT code, 15 runs (157 atoms): 206 to 1,616 s each on 4 vCPUs (AMD EPYC, Intel Xeon).", "rough r²SCAN bands, with their saddles and descents, in our DFT code, 47 runs (157 atoms): 146 to 3,690 s each on 4 vCPUs (AMD EPYC, AMD EPYC 9755, Intel Xeon).", "r²SCAN saddle search and single point, in our DFT code, 3 runs (157 atoms): 154 to 585 s each on 8 vCPUs (AMD EPYC, Intel Xeon).", "single points in HSE06, DD-PBE0, HISS, with the search for lower states, in our DFT code, 4 runs (157 atoms): 39 to 61 s each on one H100.", "HSE06 saddle search and single point, in our DFT code, 2 runs (157 atoms): 32 to 39 s each on one H100.", "r²SCAN relaxation and single point, in our DFT code, 3 runs (157 atoms): 129 to 162 s each on 8 vCPUs (AMD EPYC).", "HSE06 relaxation and single point, in our DFT code, 2 runs (157 atoms): 22 s each on one H100.", "the whole cell's rough r²SCAN force constants, by finite differences, in our DFT code, 6 runs (157 atoms): 148 to 245 s each on one H100.", "single points in HSE06, DD-PBE0, HISS, with the search for lower states, in our DFT code, 2 runs (157 atoms): 551 to 1,071 s each on 16 vCPUs (AMD EPYC, Intel Xeon).", "HSE06 saddle search and single point, in our DFT code (157 atoms): 573 s on 16 vCPUs (AMD EPYC).", "HSE06 relaxation and single point, in our DFT code (157 atoms): 625 s on 16 vCPUs (Intel Xeon).", "single points in r²SCAN, HSE06, DD-PBE0, HISS, with the search for lower states, in our DFT code, 2 runs (157 atoms): 42 to 47 s each on one H100."]}